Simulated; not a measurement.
{"material": "I-42m Cu₂ZnSiTe₄(001) on Pna2₁ BiInO₃(110)", "family": "junctions of semiconductors and insulators", "design": {"substrate": "BiInO3", "film": "Cu2ZnSiTe4", "fit": 1}, "method": "One abrupt interface between two stoichiometric slabs in vacuum, at 0 K, with the film strained to the substrate. Indices are on the axes of each space group's standard setting. Each crystal was relaxed beforehand in r²SCAN+rVV10 in VASP. The learned potential PET-MAD ranked its faces and endings, and with D3 chose the arrangement, and but for magnetic metals and some other magnets set the film's thinning and inner displacements and each slab's far face, which DFT holds as they are. r²SCAN+rVV10 in our DFT code (PAW, 480 eV, dipole correction) relaxed up to 6 Å on each side of the interface, and the same atoms of each slab alone, for up to three pairs of endings. The values are those of the pair with the highest work of separation less the cost of its two cuts, which is the potential's less what the bare slabs gain in DFT. Band edges are those of the unstrained bulk crystals in HSE06, plus any spin–orbit shift, lined up by the atoms' potentials in each slab's middle, and followed to the interface along any field there. The spin–orbit shifts of BiInO₃ are HSE06's own, on that build. They're how far the whole zone's edges move, against the mean potential, when the coupling is turned on. The spin–orbit shifts of Cu₂ZnSiTe₄ are from r²SCAN in VASP.", "check_against_measurements": {"summary": "The valence offsets were compared with published measurements on 103 pairs, whatever face was measured, and the conduction offsets on 40, many of them derived from measured gaps. They were 0.91 and 0.93 eV off (root mean square). Half of the valence offsets were within 0.38 eV, but 19 missed by over 1 eV, and the worst by 3.9 eV. Sorted afterwards, those with a face that is said to be made neutral by a partly filled plane, or with a warning of a field, did no better than predicting no change, and those with a gap of over 6 eV were about 1.2 eV off. The work and the dipole are unchecked. About a fifth of the library was added after this comparison: most of its magnets, ordered alloys and semimetals, every crystal of over 24 atoms, and those with Pr, Nd or a noble gas.", "properties": {"valence offset": {"bar": "missed, with a mean error in a change of 0.92 eV, against a bar of 0.35 and 1.76 for predicting no change", "least_change_taken_as_resolved": "0.95 eV"}, "conduction offset": {"bar": "missed, with a mean error in a change of 0.70 eV, against a bar of 0.35 and 1.42 for predicting no change", "least_change_taken_as_resolved": "0.95 eV"}}}, "known_limit": "Our DFT code often warns that a k-mesh, which is shifted off Γ, lacks the crystal's symmetry. For 107 bulk crystals with that warning, the HSE06 gaps were within 0.1 eV of VASP's. Its effect on the slabs is untested.", "warnings": ["Nothing tests how far the two crystals would react in time, or whether this interface could be grown. Other faces, endings or oxygen contents can give very different values."], "caution": "Some of these results are doubtful; see the notes after them.", "substrate": {"formula": "BiInO3", "space_group": "Pna2_1", "lattice_lengths_A": [5.972, 5.618, 8.322], "face": "(110)", "cells_in_the_ending": 1, "outer_planes_before_relaxing": "Bi₂O₂, O₂ at 1.4 Å, O₂ at 1.7 Å, In₄O at 2.1 Å (the cut goes through a plane of Bi₄O₄, and leaves it partly filled, with Bi₂O₂)", "on_the_relaxed_bare_face": "each element's outermost atom lies at a depth of 0.0 Å for O, 0.0 Å for Bi and 1.9 Å for In", "hse06_gap_eV": 3.68, "r2scan_rvv10_gap_without_spin_orbit_coupling_eV": 3.42, "spin_orbit_coupling_included": true, "bare_ionisation_energy_eV": 5.93, "bare_electron_affinity_eV": 2.25}, "film": {"formula": "Cu2ZnSiTe4", "space_group": "I-42m", "lattice_lengths_A": [5.952, 5.952, 11.845], "face": "(001)", "cells_in_the_ending": 1, "outer_planes_before_relaxing": "Cu, Te₂ at 1.4 Å, ZnSi at 3.0 Å (the cut goes through a plane of Cu₂, and leaves it partly filled, with Cu)", "on_the_relaxed_bare_face": "each element's outermost atom lies at a depth of 0.0 Å for Cu, 0.2 Å for Te, 1.7 Å for Zn and 1.8 Å for Si", "note": "The lattice lengths are the unstrained crystal's, and the bare levels the strained film's.", "hse06_gap_eV": 0.88, "r2scan_rvv10_gap_without_spin_orbit_coupling_eV": 0.5, "spin_orbit_coupling_included": true, "bare_ionisation_energy_eV": 4.66, "bare_electron_affinity_eV": 3.79}, "fit": "2 cells of Cu₂ZnSiTe₄(001) on 1 of BiInO₃(110), with [110] along [1-10], in 68.2 Å² and 164 atoms; the film is strained by −1.1% and −2.6% in the plane and +2.3% along its normal", "values": {"valence_offset_eV": 2.56, "conduction_offset_eV": -0.24, "work_of_separation_J_per_m2": 0.45, "shortest_distance_across_A": 2.01, "interface_dipole_eV": 1.29, "alignment": "straddling (type I), with the lower conduction edge in Cu₂ZnSiTe₄ and the higher valence edge in Cu₂ZnSiTe₄"}, "standard_errors": {}, "definitions": {"valence_offset_eV": "The film's valence edge less the substrate's.", "conduction_offset_eV": "The film's conduction edge less the substrate's.", "work_of_separation_J_per_m2": "The energy to part the interface into two relaxed slabs, with the film still strained.", "shortest_distance_across_A": "The shortest distance between an atom of the substrate and one of the film.", "interface_dipole_eV": "How far joining raises the film's levels against the substrate's, from where a common vacuum level puts them."}, "search": ["the learned potential PET-MAD, with D3's dispersion, relaxed 48 placings of 3 pairs of endings, and has a work of separation of 0.51 J/m² for this one", "BiInO₃ ends, before relaxing and in one cell of its face, in Bi₂O₂, O₂ at 1.4 Å, O₂ at 1.7 Å, In₄O at 2.1 Å (the cut goes through a plane of Bi₄O₄, and leaves it partly filled, with Bi₂O₂)", "Cu₂ZnSiTe₄ ends, before relaxing and in one cell of its face, in Cu, Te₂ at 1.4 Å, ZnSi at 3.0 Å (the cut goes through a plane of Cu₂, and leaves it partly filled, with Cu)"], "other_endings": ["in the same DFT with BiInO₃ ending in BiO₂, Bi at 0.5 Å, O₂ at 1.6 Å, O₂ at 1.9 Å (the cut goes through a plane of Bi₂O₄, and leaves it partly filled, with BiO₂), which ranks 0.02 J/m² behind: valence offset +2.45 eV, conduction offset −0.35 eV, dipole +0.97 eV and work of separation 0.45 J/m², with a bare ionisation energy of 6.15 eV for BiInO₃ and Cu–O nearest across (its joined cell's furthest atom, of Cu, moved 0.83 Å; less sure, for a rearranged bare slab)", "in the same DFT with BiInO₃ ending in another arrangement of the same planes, which ranks 0.04 J/m² behind: valence offset +2.60 eV, conduction offset −0.20 eV, dipole +1.02 eV and work of separation 0.52 J/m², with a bare ionisation energy of 6.24 eV for BiInO₃ and Cu–O nearest across (its joined cell's furthest atom, of Cu, moved 1.01 Å; less sure, for a rearranged bare slab)"], "bonding": "shortest distance across 2.01 Å (Cu–O, the film's atom first); contacts within 1.17 times their covalent radii and 0.7 Å of both atoms' shortest: Cu–O 2.9 per nm² at 2.01–2.02 Å", "structure": {"cell_A": [[8.199, 0.0, 0.0], [0.0, 8.322, 0.0], [0.0, 0.0, 57.6]], "symbols": "O O Bi Bi O O O O In In In In O O O O Bi Bi O O O O Bi Bi O O O O In In In In O O O O Bi Bi O O O O Bi Bi O O O O In In In In O O O O Bi Bi O O O O Bi Bi O O O O In In In In O O O O Bi Bi O O O O Bi Bi O O O O In In In In O O O O Bi Bi O O Cu Te Te Zn Si Te Te Cu Cu Te Te Zn Si Te Te Cu Cu Te Te Zn Si Te Te Cu Cu Te Te Zn Si Te Te Cu Cu Te Te Zn Si Te Te Cu Cu Te Te Zn Si Te Te Cu Cu Te Te Zn Si Te Te Cu Cu Te Te Zn Si Te Te Cu", "substrate_atoms": 100, "positions_from_the_learned_potential_A": [[3.09, 5.42, 6.66], [2.35, 2.66, 6.85], [1.26, 4.36, 6.68], [4.95, 4.16, 6.98], [5.38, 6.03, 7.88], [7.08, 3.83, 7.88], [5.21, 1.3, 8.42], [2.62, 8.1, 8.68], [3.25, 6.17, 8.64], [7.19, 1.91, 8.74], [7.24, 5.92, 8.8], [3.1, 1.83, 8.59], [3.98, 3.89, 8.88], [1.12, 5.33, 8.67], [7.49, 8.0, 9.24], [0.99, 1.92, 9.42], [1.2, 8.31, 10.4], [5.25, 0.14, 10.4], [6.73, 5.25, 10.73], [6.45, 1.98, 10.77], [3.69, 6.0, 10.72], [3.46, 1.42, 10.78], [4.79, 4.1, 10.99], [0.74, 4.08, 11.12], [0.89, 6.05, 12.05], [2.62, 3.88, 12.24], [0.85, 1.2, 12.39], [6.38, 8.03, 12.52], [7.02, 6.02, 12.79], [2.92, 1.86, 12.79], [2.93, 6.02, 12.79], [7.02, 1.86, 12.8], [7.67, 3.87, 13.07], [4.99, 5.37, 13.2], [3.16, 8.03, 13.45], [4.95, 1.94, 13.51], [5.1, 8.31, 14.59], [1.01, 8.31, 14.6], [2.39, 5.37, 14.79], [2.08, 1.94, 14.82], [7.62, 6.1, 14.86], [7.3, 1.2, 14.88], [0.49, 4.15, 15.07], [4.6, 4.15, 15.09], [4.75, 6.1, 16.17], [6.54, 3.87, 16.23], [4.7, 1.2, 16.48], [2.03, 8.03, 16.61], [2.67, 6.02, 16.88], [6.77, 1.86, 16.88], [6.78, 6.02, 16.89], [2.67, 1.86, 16.89], [3.32, 3.87, 17.16], [0.64, 5.37, 17.29], [7.01, 8.03, 17.54], [0.6, 1.94, 17.61], [0.75, 8.31, 18.69], [4.86, 8.31, 18.7], [6.24, 5.37, 18.89], [5.93, 1.94, 18.91], [3.27, 6.1, 18.95], [2.95, 1.2, 18.98], [4.34, 4.15, 19.17], [0.25, 4.15, 19.18], [0.4, 6.1, 20.26], [2.19, 3.87, 20.32], [0.35, 1.2, 20.57], [5.88, 8.03, 20.7], [6.52, 6.02, 20.98], [2.42, 1.86, 20.98], [2.43, 6.02, 20.98], [6.52, 1.86, 20.98], [7.17, 3.87, 21.26], [4.49, 5.37, 21.38], [2.7, 8.04, 21.64], [4.45, 1.9, 21.71], [4.6, 8.28, 22.72], [0.53, 8.29, 22.75], [1.84, 5.46, 22.96], [1.56, 1.94, 23.03], [7.15, 6.1, 23.01], [6.85, 1.22, 23.05], [0.04, 4.16, 23.19], [4.07, 4.12, 23.35], [4.3, 6.08, 24.25], [6.04, 3.89, 24.52], [4.21, 1.26, 24.91], [1.38, 8.1, 24.82], [2.2, 5.98, 25.12], [6.3, 1.83, 24.99], [6.31, 6.02, 24.98], [2.0, 1.97, 25.17], [2.62, 3.92, 25.1], [0.09, 5.9, 25.78], [6.42, 8.02, 25.71], [8.09, 1.95, 26.04], [0.21, 7.98, 26.71], [4.16, 0.26, 26.97], [3.25, 6.71, 26.75], [2.26, 1.1, 27.06], [7.78, 6.67, 50.94], [7.92, 0.72, 50.77], [3.61, 0.13, 50.78], [5.76, 0.41, 49.24], [5.76, 4.57, 49.16], [5.78, 6.61, 47.63], [5.75, 2.54, 47.63], [3.72, 6.65, 46.14], [7.82, 6.65, 46.14], [3.77, 0.41, 44.69], [7.76, 0.41, 44.7], [5.76, 4.57, 43.12], [5.77, 0.41, 43.12], [5.77, 2.43, 41.57], [5.77, 6.71, 41.57], [7.82, 6.65, 40.08], [3.72, 6.65, 40.08], [7.87, 0.41, 38.63], [3.66, 0.41, 38.64], [5.76, 0.41, 37.06], [5.77, 4.57, 37.06], [5.77, 6.59, 35.51], [5.77, 2.55, 35.51], [3.72, 6.65, 34.02], [7.82, 6.65, 34.02], [3.82, 0.41, 32.53], [7.8, 0.42, 32.56], [5.74, 4.49, 30.98], [5.83, 0.39, 30.95], [5.76, 2.39, 29.36], [6.0, 6.64, 29.45], [7.87, 2.42, 27.96], [3.68, 2.51, 50.94], [3.82, 4.88, 50.77], [7.71, 4.29, 50.78], [1.66, 4.57, 49.24], [1.66, 0.41, 49.16], [1.68, 2.45, 47.63], [1.65, 6.7, 47.63], [7.82, 2.49, 46.14], [3.72, 2.49, 46.14], [7.87, 4.57, 44.69], [3.66, 4.57, 44.7], [1.66, 0.41, 43.12], [1.67, 4.57, 43.12], [1.67, 6.59, 41.57], [1.67, 2.55, 41.57], [3.72, 2.49, 40.08], [7.82, 2.49, 40.08], [3.77, 4.57, 38.63], [7.76, 4.57, 38.64], [1.66, 4.57, 37.06], [1.67, 0.41, 37.06], [1.67, 2.43, 35.51], [1.67, 6.71, 35.51], [7.82, 2.49, 34.02], [3.72, 2.49, 34.02], [7.8, 4.55, 32.63], [3.64, 4.57, 32.57], [1.7, 0.54, 30.92], [1.58, 4.5, 31.06], [1.46, 6.56, 29.64], [1.83, 2.67, 29.35], [3.71, 6.29, 28.64]], "relaxed_positions_A": [[3.09, 5.42, 6.66], [2.35, 2.66, 6.85], [1.26, 4.36, 6.68], [4.95, 4.16, 6.98], [5.38, 6.03, 7.88], [7.08, 3.83, 7.88], [5.21, 1.3, 8.42], [2.62, 8.1, 8.68], [3.25, 6.17, 8.64], [7.19, 1.91, 8.74], [7.24, 5.92, 8.8], [3.1, 1.83, 8.59], [3.98, 3.89, 8.88], [1.12, 5.33, 8.67], [7.49, 8.0, 9.24], [0.99, 1.92, 9.42], [1.2, 8.31, 10.4], [5.25, 0.14, 10.4], [6.73, 5.25, 10.73], [6.45, 1.98, 10.77], [3.69, 6.0, 10.72], [3.46, 1.42, 10.78], [4.79, 4.1, 10.99], [0.74, 4.08, 11.12], [0.89, 6.05, 12.05], [2.62, 3.88, 12.24], [0.85, 1.2, 12.39], [6.38, 8.03, 12.52], [7.02, 6.02, 12.79], [2.92, 1.86, 12.79], [2.93, 6.02, 12.79], [7.02, 1.86, 12.8], [7.67, 3.87, 13.07], [4.99, 5.37, 13.2], [3.16, 8.03, 13.45], [4.95, 1.94, 13.51], [5.1, 8.31, 14.59], [1.01, 8.31, 14.6], [2.39, 5.37, 14.79], [2.08, 1.94, 14.82], [7.62, 6.1, 14.86], [7.3, 1.2, 14.88], [0.49, 4.15, 15.07], [4.6, 4.15, 15.09], [4.75, 6.1, 16.17], [6.54, 3.87, 16.23], [4.7, 1.2, 16.48], [2.03, 8.03, 16.61], [2.67, 6.02, 16.88], [6.77, 1.86, 16.88], [6.78, 6.02, 16.89], [2.67, 1.86, 16.89], [3.32, 3.87, 17.16], [0.64, 5.37, 17.29], [7.01, 8.03, 17.54], [0.6, 1.94, 17.61], [0.75, 8.31, 18.69], [4.86, 8.31, 18.7], [6.24, 5.37, 18.89], [5.93, 1.94, 18.91], [3.27, 6.1, 18.95], [2.95, 1.2, 18.98], [4.34, 4.15, 19.17], [0.25, 4.15, 19.18], [0.4, 6.1, 20.26], [2.19, 3.87, 20.32], [0.35, 1.2, 20.57], [5.88, 8.03, 20.7], [6.52, 6.02, 20.98], [2.42, 1.86, 20.98], [2.43, 6.02, 20.98], [6.52, 1.86, 20.98], [7.17, 3.87, 21.26], [4.49, 5.37, 21.38], [2.69, 8.04, 21.63], [4.45, 1.9, 21.69], [4.58, 8.3, 22.75], [0.51, 8.29, 22.77], [1.8, 5.46, 22.94], [1.55, 1.92, 23.01], [7.13, 6.08, 23.02], [6.83, 1.22, 23.04], [0.04, 4.17, 23.2], [4.07, 4.11, 23.37], [4.29, 6.07, 24.22], [6.01, 3.89, 24.55], [4.2, 1.25, 24.86], [1.38, 8.08, 24.8], [2.18, 5.97, 25.12], [6.29, 1.82, 25.0], [6.28, 6.02, 25.0], [2.0, 1.95, 25.16], [2.61, 3.91, 25.08], [0.08, 5.89, 25.76], [6.42, 8.02, 25.68], [8.11, 1.94, 26.0], [0.2, 7.98, 26.72], [4.16, 0.23, 26.99], [3.32, 6.66, 26.72], [2.25, 1.03, 27.03], [7.79, 6.69, 50.91], [7.93, 0.74, 50.75], [3.62, 0.15, 50.75], [5.77, 0.43, 49.21], [5.77, 4.59, 49.14], [5.79, 6.63, 47.6], [5.76, 2.56, 47.6], [3.73, 6.67, 46.11], [7.83, 6.67, 46.12], [3.78, 0.43, 44.66], [7.77, 0.43, 44.67], [5.77, 4.59, 43.09], [5.78, 0.43, 43.09], [5.78, 2.45, 41.54], [5.78, 6.73, 41.54], [7.83, 6.67, 40.05], [3.73, 6.67, 40.06], [7.88, 0.43, 38.61], [3.67, 0.43, 38.61], [5.77, 0.43, 37.03], [5.78, 4.59, 37.04], [5.78, 6.61, 35.48], [5.78, 2.57, 35.48], [3.73, 6.67, 33.99], [7.83, 6.67, 34.0], [3.82, 0.44, 32.51], [7.82, 0.45, 32.55], [5.75, 4.52, 30.96], [5.84, 0.43, 30.96], [5.74, 2.42, 29.31], [6.04, 6.68, 29.42], [7.87, 2.46, 27.94], [3.69, 2.53, 50.91], [3.83, 4.9, 50.75], [7.72, 4.31, 50.75], [1.67, 4.59, 49.21], [1.67, 0.43, 49.14], [1.69, 2.47, 47.6], [1.66, 6.72, 47.6], [7.83, 2.51, 46.11], [3.73, 2.51, 46.12], [7.88, 4.59, 44.66], [3.67, 4.59, 44.67], [1.67, 0.43, 43.09], [1.68, 4.59, 43.09], [1.68, 6.61, 41.54], [1.68, 2.57, 41.54], [3.73, 2.51, 40.05], [7.83, 2.51, 40.06], [3.78, 4.59, 38.61], [7.77, 4.59, 38.61], [1.67, 4.59, 37.03], [1.68, 0.43, 37.04], [1.68, 2.45, 35.48], [1.68, 6.73, 35.48], [7.83, 2.51, 33.99], [3.73, 2.51, 34.0], [7.8, 4.58, 32.61], [3.66, 4.59, 32.56], [1.71, 0.58, 30.91], [1.6, 4.54, 31.06], [1.5, 6.59, 29.61], [1.81, 2.72, 29.33], [3.75, 6.29, 28.65]], "largest_force_eV_per_A": 0.066}, "notes_on_the_results": {"warnings": ["BiInO₃'s bare levels, and so the dipole, are those of its partly filled plane, and may be far from a real surface's. So may the line-up, where the crystals hardly bond.", "Cu₂ZnSiTe₄'s bare levels, and so the dipole, are those of its partly filled plane, and may be far from a real surface's. So may the line-up, where the crystals hardly bond.", "Alone, the slab of Cu₂ZnSiTe₄ has rearranged, moving an atom of Cu by 1.2 Å. Its bare levels are that slab's, and the work is measured against it.", "The comparison with measurements had no search of the whole zone, and took every spin–orbit shift from r²SCAN, so it doesn't test how the edges of BiInO₃ are found here."]}, "run_times": ["structure search with the learned potential PET-MAD and D3 (164 atoms): 443 s on 16 vCPUs (Intel Xeon).", "r²SCAN+rVV10 potentials and edges of a bulk crystal in our DFT code, 2 runs (8 to 20 atoms): 8 to 10 s each on 16 vCPUs (AMD EPYC).", "HSE06 band edges of a bulk crystal in our DFT code (20 atoms): 13 s on 60 vCPUs (AMD EPYC).", "HSE06 band edges of a bulk crystal in our DFT code (8 atoms): 17 s on 16 vCPUs (AMD EPYC).", "r²SCAN+rVV10 relaxation of a slab in our DFT code, 7 runs (64 to 164 atoms): 60 to 1,739 s each on 16 vCPUs (AMD EPYC, Intel Xeon).", "r²SCAN+rVV10 single point of a slab in our DFT code, 3 runs (164 atoms): 467 to 624 s each on 60 vCPUs (Intel Xeon).", "r²SCAN+rVV10 single point of a slab in our DFT code, 4 runs (64 to 100 atoms): 94 to 219 s each on 16 vCPUs (AMD EPYC, Intel Xeon).", "HSE06 band edges of BiInO₃, at listed points and over the zone, in our DFT code (20 atoms): 39 s on 16 vCPUs (Intel Xeon).", "HSE06 band edges of BiInO₃ over the zone, without and with spin–orbit coupling, each started from r²SCAN, in our DFT code (20 atoms): 426 s on 16 vCPUs (Intel Xeon).", "HSE06 band edges of Cu₂ZnSiTe₄, at listed points and over the zone, in our DFT code (8 atoms): 28 s on 16 vCPUs (AMD EPYC)."]}